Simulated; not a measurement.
{"formula": "Ca3NbAs3O", "space_group": "Pnma", "property": "Bader charges", "method": {"name": "r²SCAN, with Bader's analysis of the density", "program": "our DFT code", "known_error": "In our tests on over 100 crystals, our DFT code's and VASP's mean charges of an element differed by 0.01 e in the median, and by about 0.3 e at most, in perchlorates, where our DFT code's match a calculation with all the electrons."}, "notes": ["A Bader charge is not an oxidation state: in a salt it's usually smaller, and in an alloy it also counts how the atoms share the space.", "Our own script averages the atoms' charges, and gives any maximum of the density on a bond between two like atoms of a non-metal or metalloid to those atoms.", "The remaining notes are on the crystal's structure and ground state.", "The gap in r²SCAN is typically 20 to 30% too narrow, by our tests."], "values": {"mean_charges_e": {"Ca": 1.49, "Nb": 1.63, "As": -1.59, "O": -1.33}, "mean_basin_volumes_Å3": {"Ca": 14.4, "Nb": 16.2, "As": 39.8, "O": 17.2}}, "structure": {"cell": {"a": 6.113, "b": 10.315, "c": 12.416}, "sites": [["Ca", "4c", 0.2319, 0.25, 0.126], ["Ca", "8d", 0.2491, 0.5426, 0.3748], ["Nb", "4c", 0.1536, 0.25, 0.5509], ["As", "4c", 0.2383, 0.25, 0.3601], ["As", "8d", 0.2378, 0.5411, 0.128], ["O", "4c", 0.3437, 0.25, 0.9437]], "relaxed_in": "r²SCAN", "starting_structure": "a guess, made by putting other elements into another crystal's structure, and relaxing or resizing it with learned potentials"}, "ground_state": {"method": "r²SCAN", "program": "our DFT code", "energy_above_hull_meV_per_atom": 0, "magnetic_order": "none"}, "run_times": {"this_property": ["Our DFT code, r²SCAN single point with Bader charges (32 atoms, 48 k-points): 32 s on 16 vCPUs (AMD EPYC)."]}}